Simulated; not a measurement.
{"formula": "SrNi4Ge6", "space_group": "I-42m", "property": "Bader charges", "method": {"name": "r²SCAN, with Bader's analysis of the density", "program": "our DFT code", "known_error": "In our tests on over 100 crystals, our DFT code's and VASP's mean charges of an element differed by 0.01 e in the median, and by about 0.3 e at most, in perchlorates, where our DFT code's match a calculation with all the electrons."}, "notes": ["Sites are numbered by element in the order of the structure's list, and are given only where an element's atoms differ by 0.05 e or more.", "A Bader charge is not an oxidation state: in a salt it's usually smaller, and in an alloy it also counts how the atoms share the space.", "Our own script averages the atoms' charges, and gives any maximum of the density on a bond between two like atoms of a non-metal or metalloid to those atoms.", "Electrons between the atoms, as in an electride, count as an atom's unless the density has a maximum there."], "structure": {"cell": {"a": 6.38, "c": 8.707}, "sites": [["Sr", "2a", 0, 0, 0], ["Ni", "8i", 0.1585, 0.1585, 0.4001], ["Ge", "4c", 0, 0.5, 0], ["Ge", "8i", 0.1962, 0.1962, 0.6843]], "relaxed_in": "r²SCAN", "starting_structure": "a guess, made by putting other elements into a known structure and scaling its cell"}, "values": {"mean_charges_e": {"Sr": 1.32, "Ni": -0.21, "Ge": -0.08}, "charges_of_unlike_sites_e": {"Ge1": -0.21, "Ge2": -0.01}, "mean_basin_volumes_Å3": {"Sr": 16.6, "Ni": 12.8, "Ge": 18.3}}, "ground_state": {"method": "r²SCAN", "program": "our DFT code", "energy_above_hull_meV_per_atom": 122, "magnetic_order": "none"}, "run_times": {"this_property": ["Our DFT code, r²SCAN single point with Bader charges (11 atoms, 8×8×8 k-mesh): 45 s on 4 vCPUs (AMD EPYC)."]}}